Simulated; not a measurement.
{"material": "Pnnm InS(100) on Cmcm Ta₃N₅(001)", "family": "junctions of semiconductors and insulators", "design": {"substrate": "Ta3N5", "film": "InS", "fit": 1}, "method": "One abrupt interface between two stoichiometric slabs in vacuum, at 0 K, with the film strained to the substrate. Each crystal was relaxed beforehand in r²SCAN+rVV10 in VASP. The learned potential PET-MAD ranked its faces and endings, and with D3 chose the arrangement, and but for a ferromagnet set the film's thinning and inner displacements and each slab's far face, which DFT holds as they are. r²SCAN+rVV10 in our DFT code (PAW, 480 eV, dipole correction) relaxed up to 6 Å on each side of the interface, and the same atoms of each slab alone, for up to three pairs of endings. The values are those of the pair with the highest work of separation less what its two cuts cost in the potential. Band edges are those of the unstrained bulk crystals in HSE06, plus any spin–orbit shift from r²SCAN in VASP, lined up by the atoms' potentials in each slab's middle, and followed to the interface along any field there.", "check_against_measurements": {"summary": "The valence offsets were compared with published measurements on 103 pairs, whatever face was measured, and the conduction offsets on 40, many of them derived from measured gaps. They were 0.91 and 0.93 eV off (root mean square). Half of the valence offsets were within 0.38 eV, but 19 missed by over 1 eV, and the worst by 3.9 eV. Sorted afterwards, those with a face that is said to be made neutral by a partly filled plane, or with a warning of a field, did no better than predicting no change, and those with a gap of over 6 eV were about 1.2 eV off. The work and the dipole are unchecked. About a fifth of the library was added after this comparison: most of its magnets, ordered alloys and semimetals, every crystal of over 24 atoms, and those with Pr, Nd or a noble gas.", "properties": {"valence offset": {"bar": "missed, with a mean error in a change of 0.92 eV, against a bar of 0.35 and 1.76 for predicting no change", "least_change_taken_as_resolved": "0.95 eV"}, "conduction offset": {"bar": "missed, with a mean error in a change of 0.70 eV, against a bar of 0.35 and 1.42 for predicting no change", "least_change_taken_as_resolved": "0.95 eV"}}}, "known_limit": "An outer plane is only partly filled on InS(100) (which keeps S of a plane of S₂). Such a face's bare levels may be far from a real surface's, and so may the line-up where the crystals hardly bond. The comparison with measurements didn't count these among its partly filled polar planes. Our DFT code often warns that a k-mesh, which is shifted off Γ, lacks the crystal's symmetry. For 107 bulk crystals with that warning, the HSE06 gaps were within 0.1 eV of VASP's. Its effect on the slabs is untested.", "warnings": ["Nothing tests whether the two crystals would react, or whether this interface could be grown. Other faces, endings or oxygen contents can give very different values."], "caution": "Some of these results are doubtful; see the notes after them.", "substrate": {"formula": "Ta3N5", "space_group": "Cmcm", "lattice_lengths_A": [3.874, 10.24, 10.272], "face": "(001)", "cells_in_the_ending": 1, "outer_planes_before_relaxing": "TaN, N at 0.6 Å, TaN at 2.0 Å", "hse06_gap_eV": 2.24, "spin_orbit_coupling_included": true, "bare_ionisation_energy_eV": 5.39, "bare_electron_affinity_eV": 3.15}, "film": {"formula": "InS", "space_group": "Pnnm", "lattice_lengths_A": [4.488, 10.7, 3.954], "face": "(100)", "cells_in_the_ending": 1, "outer_planes_before_relaxing": "S, In at 1.6 Å, S at 2.2 Å, In at 2.7 Å", "hse06_gap_eV": 1.89, "spin_orbit_coupling_included": true, "bare_ionisation_energy_eV": 7.62, "bare_electron_affinity_eV": 5.73}, "fit": "1 cell of InS(100) on 2 of Ta₃N₅(001), with [001] along [100], in 39.7 Å² and 120 atoms; the film is strained by −2.0% and −4.3% in the plane and +6.1% along its normal", "values": {"valence_offset_eV": -1.85, "conduction_offset_eV": -2.2, "work_of_separation_J_per_m2": 0.4, "shortest_distance_across_A": 2.61, "interface_dipole_eV": 0.38, "alignment": "staggered (type II), with the lower conduction edge in InS and the higher valence edge in Ta₃N₅"}, "standard_errors": {"valence_offset_eV": 0.2, "conduction_offset_eV": 0.2}, "definitions": {"valence_offset_eV": "The film's valence edge less the substrate's.", "conduction_offset_eV": "The film's conduction edge less the substrate's.", "work_of_separation_J_per_m2": "The energy to part the interface into two relaxed slabs, with the film still strained.", "shortest_distance_across_A": "The shortest distance between an atom of the substrate and one of the film.", "interface_dipole_eV": "How far joining raises the film's levels against the substrate's, from where a common vacuum level puts them.", "standard_errors": "Rough allowances for tied endings, a field in a slab or charge in r²SCAN's bands. They aren't statistical, and leave out the method's own error."}, "search": ["the learned potential PET-MAD, with D3's dispersion, relaxed 32 placings, and has a work of separation of 0.62 J/m² for this one", "Ta₃N₅ ends, before relaxing and in one cell of its face, in TaN, N at 0.6 Å, TaN at 2.0 Å", "InS ends, before relaxing and in one cell of its face, in S, In at 1.6 Å, S at 2.2 Å, In at 2.7 Å"], "other_endings": [], "bonding": "shortest distance across 2.61 Å (S–Ta, the film's atom first); contacts within 1.17 times their covalent radii and 0.7 Å of both atoms' shortest: S–Ta 2.5 per nm² at 2.61 Å", "structure": {"cell_A": [[3.874, 0.0, 0.0], [0.0, 10.24, 0.0], [0.0, 0.0, 67.2]], "symbols": "Ta N N Ta N N N Ta Ta N N Ta N N N Ta Ta N N Ta N N N Ta Ta N N Ta N N N Ta Ta N N Ta N N N Ta Ta N N Ta N N N Ta Ta N N Ta N N N Ta Ta N N Ta N N N Ta Ta N N Ta N N N Ta Ta N N Ta N N N Ta S In S In In S S In In S S In In S S In In S S In In S S In In S S In In S S In In S S In In S In S", "substrate_atoms": 80, "positions_from_the_learned_potential_A": [[3.87, 1.46, 7.29], [1.93, 2.02, 7.02], [1.94, 4.82, 7.74], [1.94, 3.24, 8.85], [3.87, 2.51, 8.96], [1.94, 4.66, 10.35], [1.94, 1.99, 10.76], [0.0, 1.38, 10.95], [1.94, 3.75, 12.17], [0.0, 3.16, 12.31], [0.0, 0.48, 12.77], [0.0, 2.02, 14.12], [1.94, 2.69, 14.12], [0.0, 0.48, 15.46], [0.0, 3.16, 15.93], [1.94, 3.75, 16.07], [3.87, 1.37, 17.3], [1.94, 1.96, 17.44], [1.94, 4.64, 17.91], [1.94, 3.1, 19.25], [0.0, 2.43, 19.25], [1.94, 4.64, 20.6], [1.94, 1.96, 21.07], [3.87, 1.37, 21.21], [1.94, 3.75, 22.44], [0.0, 3.16, 22.58], [0.0, 0.48, 23.05], [0.0, 2.02, 24.39], [1.94, 2.69, 24.39], [0.0, 0.48, 25.73], [0.0, 3.16, 26.2], [1.94, 3.75, 26.34], [0.0, 1.37, 27.56], [1.94, 1.98, 27.74], [1.94, 4.65, 28.17], [1.94, 3.23, 29.69], [0.0, 2.47, 29.57], [1.93, 4.72, 30.87], [1.94, 1.94, 31.5], [3.87, 1.4, 31.22], [1.93, 6.58, 7.29], [3.87, 7.14, 7.02], [3.87, 9.94, 7.74], [3.87, 8.36, 8.85], [1.94, 7.63, 8.96], [0.0, 9.78, 10.35], [3.87, 7.11, 10.76], [1.94, 6.5, 10.95], [0.0, 8.87, 12.17], [1.94, 8.28, 12.31], [1.94, 5.6, 12.77], [1.94, 7.14, 14.12], [0.0, 7.81, 14.12], [1.94, 5.6, 15.46], [1.94, 8.28, 15.93], [0.0, 8.87, 16.07], [1.94, 6.49, 17.3], [0.0, 7.08, 17.44], [3.87, 9.76, 17.91], [3.87, 8.22, 19.25], [1.94, 7.55, 19.25], [3.87, 9.76, 20.6], [0.0, 7.08, 21.07], [1.94, 6.49, 21.21], [0.0, 8.87, 22.44], [1.94, 8.28, 22.58], [1.94, 5.6, 23.05], [1.94, 7.14, 24.39], [0.0, 7.81, 24.39], [1.94, 5.6, 25.73], [1.94, 8.28, 26.2], [0.0, 8.87, 26.34], [1.94, 6.5, 27.58], [3.87, 7.1, 27.71], [0.01, 9.77, 28.14], [0.0, 8.31, 29.65], [1.94, 7.6, 29.52], [3.87, 9.87, 30.78], [3.87, 7.04, 31.28], [1.94, 6.52, 31.26], [0.02, 2.01, 60.18], [1.96, 1.79, 58.79], [1.96, 9.75, 57.6], [1.97, 3.85, 56.81], [0.03, 9.62, 56.03], [0.03, 5.19, 55.87], [0.02, 1.76, 55.09], [0.02, 7.3, 54.51], [1.96, 2.01, 53.45], [1.96, 6.82, 52.92], [1.96, 9.89, 52.72], [1.96, 4.45, 52.17], [0.02, 9.56, 51.1], [0.02, 4.76, 50.54], [0.02, 1.69, 50.33], [0.02, 7.14, 49.79], [1.96, 2.02, 48.71], [1.96, 6.82, 48.16], [1.96, 9.89, 47.96], [1.96, 4.45, 47.41], [0.02, 9.56, 46.34], [0.02, 4.76, 45.78], [0.02, 1.69, 45.57], [0.02, 7.14, 45.03], [1.96, 2.02, 43.95], [1.96, 6.82, 43.4], [1.96, 9.89, 43.19], [1.96, 4.45, 42.64], [0.02, 9.56, 41.57], [0.03, 4.73, 40.99], [3.86, 1.6, 40.58], [0.04, 7.11, 40.33], [1.92, 2.17, 39.06], [1.98, 6.99, 38.63], [1.86, 0.35, 37.29], [1.97, 4.6, 37.7], [3.79, 9.02, 36.98], [0.02, 4.67, 36.07], [0.01, 6.97, 35.09], [1.94, 7.36, 33.66]], "relaxed_positions_A": [[3.87, 1.46, 7.29], [1.93, 2.02, 7.02], [1.94, 4.82, 7.74], [1.94, 3.24, 8.85], [3.87, 2.51, 8.96], [1.94, 4.66, 10.35], [1.94, 1.99, 10.76], [0.0, 1.38, 10.95], [1.94, 3.75, 12.17], [0.0, 3.16, 12.31], [0.0, 0.48, 12.77], [0.0, 2.02, 14.12], [1.94, 2.69, 14.12], [0.0, 0.48, 15.46], [0.0, 3.16, 15.93], [1.94, 3.75, 16.07], [3.87, 1.37, 17.3], [1.94, 1.96, 17.44], [1.94, 4.64, 17.91], [1.94, 3.1, 19.25], [0.0, 2.43, 19.25], [1.94, 4.64, 20.6], [1.94, 1.96, 21.07], [3.87, 1.37, 21.21], [1.94, 3.75, 22.44], [0.0, 3.16, 22.58], [0.0, 0.48, 23.05], [0.0, 2.02, 24.39], [1.94, 2.69, 24.39], [0.0, 0.48, 25.73], [0.0, 3.16, 26.2], [1.94, 3.75, 26.34], [-0.0, 1.39, 27.54], [1.94, 1.98, 27.75], [1.94, 4.65, 28.17], [1.94, 3.26, 29.64], [-0.0, 2.48, 29.58], [1.94, 4.73, 30.87], [1.94, 1.95, 31.51], [3.87, 1.43, 31.24], [1.93, 6.58, 7.29], [3.87, 7.14, 7.02], [3.87, 9.94, 7.74], [3.87, 8.36, 8.85], [1.94, 7.63, 8.96], [0.0, 9.78, 10.35], [3.87, 7.11, 10.76], [1.94, 6.5, 10.95], [0.0, 8.87, 12.17], [1.94, 8.28, 12.31], [1.94, 5.6, 12.77], [1.94, 7.14, 14.12], [0.0, 7.81, 14.12], [1.94, 5.6, 15.46], [1.94, 8.28, 15.93], [0.0, 8.87, 16.07], [1.94, 6.49, 17.3], [0.0, 7.08, 17.44], [3.87, 9.76, 17.91], [3.87, 8.22, 19.25], [1.94, 7.55, 19.25], [3.87, 9.76, 20.6], [0.0, 7.08, 21.07], [1.94, 6.49, 21.21], [0.0, 8.87, 22.44], [1.94, 8.28, 22.58], [1.94, 5.6, 23.05], [1.94, 7.14, 24.39], [0.0, 7.81, 24.39], [1.94, 5.6, 25.73], [1.94, 8.28, 26.2], [0.0, 8.87, 26.34], [1.94, 6.52, 27.55], [3.87, 7.09, 27.73], [-0.0, 9.78, 28.15], [-0.0, 8.36, 29.63], [1.94, 7.62, 29.52], [3.87, 9.88, 30.82], [3.87, 7.08, 31.34], [1.94, 6.54, 31.22], [0.02, 2.04, 60.23], [1.95, 1.82, 58.84], [1.95, 9.78, 57.65], [1.96, 3.87, 56.86], [0.02, 9.65, 56.08], [0.02, 5.22, 55.92], [0.02, 1.79, 55.14], [0.01, 7.33, 54.56], [1.95, 2.04, 53.5], [1.95, 6.85, 52.97], [1.95, 9.91, 52.77], [1.95, 4.47, 52.22], [0.01, 9.59, 51.15], [0.01, 4.79, 50.59], [0.01, 1.72, 50.38], [0.01, 7.16, 49.84], [1.95, 2.05, 48.76], [1.95, 6.85, 48.21], [1.95, 9.91, 48.01], [1.95, 4.47, 47.46], [0.01, 9.59, 46.39], [0.01, 4.79, 45.83], [0.01, 1.72, 45.62], [0.01, 7.16, 45.08], [1.95, 2.05, 44.0], [1.95, 6.85, 43.45], [1.95, 9.91, 43.25], [1.95, 4.47, 42.7], [0.01, 9.59, 41.63], [0.02, 4.8, 41.07], [3.87, 1.64, 40.67], [0.02, 7.16, 40.31], [1.94, 2.17, 39.12], [1.96, 6.96, 38.66], [1.89, 0.33, 37.41], [1.95, 4.58, 37.72], [3.82, 9.05, 36.87], [0.01, 4.63, 36.12], [0.0, 6.9, 35.03], [1.94, 7.41, 33.68]], "largest_force_eV_per_A": 0.028}, "notes_on_the_results": {"warnings": ["In r²SCAN's narrower gaps the two crystals' bands overlap, so charge that passes between them may make the offsets too small.", "The interface has rearranged, moving an atom of S in InS by 1.3 Å. The work includes that, and another search could end elsewhere."]}, "run_times": ["structure search with the learned potential PET-MAD and D3 (120 atoms): 225 s on 16 vCPUs (AMD EPYC).", "r²SCAN+rVV10 potentials and edges of a bulk crystal in our DFT code, 2 runs (8 to 16 atoms): 6 to 10 s each on 16 vCPUs (AMD EPYC, Intel Xeon).", "HSE06 band edges of a bulk crystal in our DFT code, 2 runs (8 to 16 atoms): 8 to 13 s each on 16 vCPUs (AMD EPYC).", "r²SCAN+rVV10 relaxation of a slab in our DFT code, 3 runs (40 to 120 atoms): 85 to 425 s each on 16 vCPUs (AMD EPYC, Intel Xeon).", "r²SCAN+rVV10 single point of a slab in our DFT code, 3 runs (40 to 120 atoms): 23 to 134 s each on 16 vCPUs (AMD EPYC, Intel Xeon)."]}